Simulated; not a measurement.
{"formula": "Rb2FeTe3O12", "space_group": "R-3m", "property": "band gap", "method": {"name": "HSE06, without phonons or spin–orbit coupling, but for the values that name the coupling", "program": "dft", "known_error": "In our tests on 44 magnetic insulators of 3d metals, HSE06 missed the measured gap, mostly an edge of absorption, by 0.7 eV on average, and was usually too wide."}, "notes": ["Whether the gap is direct is judged in the zone of the magnetic cell, which is twice as large as the crystal's primitive cell and folds its bands.", "HSE06 can hold up moments and open a false gap in a compound that is really a metal, as many with one d electron or a mixed valence are.", "That is with the moments along c, and is only an estimate, since a magnet's band edges may be other states in the two methods.", "The remaining notes are on the crystal's structure and ground state.", "r²SCAN can choose the wrong magnetic order, or give one to a crystal that really has none."], "caution": "The crystal's structure or ground state is in some doubt; see the notes after the results.", "structure": {"cell": {"a": 7.174, "c": 17.195}, "sites": [["Rb", "6c", 0, 0, 0.3694], ["Fe", "3a", 0, 0, 0], ["Te", "9d", 0.5, 0, 0.5], ["O", "18h", 0.1285, 0.8715, 0.939], ["O", "18h", 0.1314, 0.8686, 0.1939]], "relaxed_in": "r²SCAN", "starting_structure": "a guess, made by putting other elements into another crystal's structure, and relaxing or resizing it with learned potentials"}, "values": {"band_gap_eV": 1.36, "gap_type": "indirect", "least_direct_gap_eV": 1.39, "band_gap_with_spin_orbit_eV": 1.36}, "ground_state": {"method": "r²SCAN", "program": "dft", "energy_above_hull_meV_per_atom": 0, "band_gap_eV": 0.27, "band_gap_with_spin_orbit_eV": 0.27, "magnetic_order": "antiferromagnetic"}, "notes_on_the_results": {"notes": ["Spin–orbit coupling doesn't change the gap in r²SCAN on this structure, and so is taken not to change HSE06's.", "The coupling changes the ground state's gap by at most a third, and on average narrows its direct gaps by under a third of the least one, so the bands are taken not to be inverted by it.", "The remaining notes are on the crystal's structure and ground state.", "A distortion to a lower symmetry strains the crystal by up to 1.5% and shifts atoms by up to 0.06 Å, which is averaged out in the structure that is given.", "The ground state's band edges weren't searched for again with spin–orbit coupling, so its gap with that may be too wide."]}, "run_times": {"this_property": ["HSE06 single point with band energies (36 atoms, 15 k-points, bands at 5 k-points, spin-polarised): 77 s on 16 vCPUs (Intel Xeon)."]}}